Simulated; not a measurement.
{"formula": "Ca4IrAg", "space_group": "C2/c", "property": "plasma frequency and Fermi velocity", "method": {"name": "r²SCAN", "program": "The DFT code and BoltzTraP2 26.3.1", "known_error": "In our tests on 28 metals, its plasma frequencies missed the measured ones by 13% in the median and were mostly too high, most of all in the magnets Fe and FeSn, at 1.7 and 2.6 times the measured."}, "notes": ["BoltzTraP2 interpolated the bands from 2564 irreducible k-points. The sums over the Fermi surface are at 300 K, without spin–orbit coupling. The plasma frequency is Drude's, unscreened. All electrons are taken to have one mean free path λ, which isn't calculated. Correlations that make electrons heavier are left out."], "values": {"plasma_frequency_eV": 2.83, "rms_fermi_velocity_1e5_m_per_s": 4.07, "resistivity_times_mean_free_path_1e-16_ohm_m2": 26.5, "lowest_plasma_frequency_eV": 2.52, "highest_plasma_frequency_eV": 3.32, "resistivity_times_mean_free_path_along_best_axis_1e-16_ohm_m2": 19.4, "resistivity_times_mean_free_path_along_worst_axis_1e-16_ohm_m2": 32.7}, "structure": {"cell": {"a": 9.292, "b": 13.629, "c": 6.406, "beta": 121.04}, "sites": [["Ca", "8f", 0.1153, 0.1692, 0.0856], ["Ca", "8f", 0.2126, 0.4376, 0.2903], ["Ir", "4e", 0, 0.0009, 0.25], ["Ag", "4e", 0, 0.6368, 0.25]], "relaxed_in": "r²SCAN", "starting_structure": "a guess, made by putting other elements into another crystal's structure, and relaxing or resizing it with learned potentials"}, "ground_state": {"method": "r²SCAN", "program": "dft", "energy_above_hull_meV_per_atom": 1, "magnetic_order": "none"}, "notes_on_the_results": {"notes": ["The plasma frequency is 3.32 eV at 14° from the normal to the ab plane, 2.56 along b and 2.52 at 14° from a, with a root mean square of 2.83. On their own k-mesh, these sums have 0.54 states per eV and atom at the Fermi level.", "The resistivity times λ is 19.4 × 10⁻¹⁶ Ω m² at 13° from c, 31.9 at 13° from the normal to the bc plane and 32.7 along b, with a harmonic mean of 26.5.", "The remaining notes are on the crystal's structure and ground state.", "The crystal's relaxation began in space group P-1 with 12 atoms in the primitive cell, and ended within 0.03 Å of the higher symmetry of space group C2/c."]}, "run_times": {"this_property": ["r²SCAN single point with band energies, 9 runs (12 atoms, 150 k-points): from 21 s (bands at 128 k-points) to 48 s (bands at 908 k-points) on 16 vCPUs (AMD EPYC), summing to 4.9 min.", "BoltzTraP2, band interpolation and Boltzmann transport, 4 runs (12 atoms, 7 bands): from 2 s (128 irreducible k-points) to 25 s (2,564 irreducible k-points) on 4 vCPUs (Intel Xeon), summing to 35 s.", "Together these used 81 vCPU-minutes."]}}